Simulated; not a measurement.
{"property": "segregation of a dopant, solute or vacancy to a planar fault", "host": "SiC", "host_structure": "4H", "fault": "single Shockley stacking fault (3,1) on (0 0 0 1)", "guest": "P on a site of C, at a charge of +1", "series": ["Guests on sites of C at the single Shockley stacking fault (3,1) on (0 0 0 1) in 4H-SiC"], "definition": "A segregation energy is that of the cell with the guest at a site, less that with it at the reference, 13.5 Å from the fault's middle. A negative one means that the fault binds the guest. The fault's numbers are Zhdanov's, counted towards the Si face. The cell has a uniform background of opposite charge, and no free carriers. The record is for this charge alone, which needn't be the stable one. The fault is polar: in r²SCAN an electron's potential energy steps by −0.009 eV across it, as the height rises towards the cation face. So a positive guest lies 0.009 eV higher anywhere above the fault, until free carriers screen the step. Its energies are shifted to count from the crystal on the other side, with the repeated cell's own field taken out. Every method takes r²SCAN's step, so they agree more than they otherwise would. The perfect crystal has two unlike sites, and the reference is the lower, which is cubic. Far from the fault the hexagonal one lies 0.014 eV higher in r²SCAN, and that much of such a site's energy isn't the fault's doing.", "method": "r²SCAN in VASP 6.6.1, with plane waves and PAW, in a fixed periodic cell of 288 sites, in which the faults lie 30 Å apart and the guest 10.7 Å from its images. The learned potential PET-MAD, which knows no charge, relaxed 24 starts, with the guest or its neighbours pushed off each site. r²SCAN relaxed every atom, from each ideal site, shaken and without symmetry. It took the PAW files C, Si and P, and our own optimiser moved the atoms. Any Bader charges are critic2's, on VASP's grid, and any moments are within the PAW spheres. The plane waves had a cutoff of 500 eV, with Gaussian smearing of 0.01 eV, and energies are taken to zero width. The k-mesh was 2×2×1, shifted off Γ. Each final structure was run with and without spin, unless it had closed shells and a gap of over 0.4 eV, and the lower state kept. HSE06 and PBEsol repeated the main sites as single points on r²SCAN's structures, at 500 and 500 eV. The structures were scaled by 1.001 for PBEsol, which brings the pure host to that functional's own volume. HSE06 began from r²SCAN's spin, at the one k-point (¼, ¼, ¼) and with a coarser grid for the orbitals, and its energies add r²SCAN's change from those to its own mesh and grid. There is no spin–orbit coupling, and no vibration or temperature. Neighbours are listed out to 2.30 Å, or to 1.22 times the nearest one's distance if that is more. The clean fault's and the perfect crystal's values are from smaller cells, with their own meshes and cutoffs. VASP's warning BRMIX is harmless where it comes from starting a charged cell with neutral atoms' densities.", "known_errors": "No segregation energy has been checked against a measurement. Wider or longer cells moved ten guests' energies by 0.003 eV (3%) on average, and at most by 0.019. A search with about three times the starts, and harder shakes, changed one of 32 cases drawn at random by over 0.01 eV: an interstitial H, by 0.08. None of those guests had a lone pair. Any checks and tests that are quoted were made in another program, our DFT code, on like cells. On 33 cases in semiconductors, the two programs' segregation energies differed on average by 0.005 eV (2%) in r²SCAN and 0.004 (2%) in HSE06, and at most by 0.04 of 1.5 eV.", "segregation_energy_on_the_site_nearest_the_fault's_middle_eV": {"r2SCAN": 0.097, "HSE06": 0.102, "PBEsol": 0.096}, "agreement": "The methods agree on the sign. They span 0.006, or 6% of their mean size.", "lowest_site_near_the_fault": {"height_ang": -1.58, "segregation_energy_eV": {"r2SCAN": 0.011, "HSE06": 0.01, "PBEsol": 0.014}}, "sites": [{"height_ang": 0.94, "segregation_energy_eV": {"r2SCAN": 0.097, "HSE06": 0.102, "PBEsol": 0.096}, "r2SCAN": {"without_the_guest": {"stacking": "cubic", "neighbours_ang": "4 Si at 1.885"}, "neighbours_ang": "4 Si at 2.143", "move_off_the_site_ang": 0.02, "bader_charge_e": -2.1, "gap_on_a_mesh_that_misses_the_band_edges_eV": 2.21}}, {"height_ang": -1.58, "segregation_energy_eV": {"r2SCAN": 0.011, "HSE06": 0.01, "PBEsol": 0.014}, "r2SCAN": {"without_the_guest": {"stacking": "cubic", "neighbours_ang": "3 Si at 1.883, 1 Si at 1.888"}, "neighbours_ang": "3 Si at 2.140, 1 Si at 2.153", "move_off_the_site_ang": 0.02, "bader_charge_e": -2.0, "gap_on_a_mesh_that_misses_the_band_edges_eV": 2.18}}, {"height_ang": 3.46, "segregation_energy_eV": {"r2SCAN": 0.081}, "r2SCAN": {"without_the_guest": {"stacking": "hexagonal", "neighbours_ang": "3 Si at 1.884, 1 Si at 1.893"}, "neighbours_ang": "3 Si at 2.142, 1 Si at 2.154", "move_off_the_site_ang": 0.01, "bader_charge_e": -2.0, "gap_on_a_mesh_that_misses_the_band_edges_eV": 2.39}}, {"height_ang": -4.09, "segregation_energy_eV": {"r2SCAN": 0.019}, "r2SCAN": {"without_the_guest": {"stacking": "hexagonal", "neighbours_ang": "3 Si at 1.882, 1 Si at 1.894"}, "neighbours_ang": "3 Si at 2.139, 1 Si at 2.158", "move_off_the_site_ang": 0.0, "bader_charge_e": -2.0, "gap_on_a_mesh_that_misses_the_band_edges_eV": 2.28}}, {"height_ang": 13.53, "role": "the reference", "stands_at_eV": 0.009, "r2SCAN": {"without_the_guest": {"stacking": "cubic", "neighbours_ang": "4 Si at 1.886"}, "neighbours_ang": "3 Si at 2.143, 1 Si at 2.151", "move_off_the_site_ang": 0.03, "bader_charge_e": -2.1, "gap_on_a_mesh_that_misses_the_band_edges_eV": 2.6}}, {"height_ang": -14.16, "segregation_energy_eV": {"r2SCAN": 0.014}, "r2SCAN": {"without_the_guest": {"stacking": "hexagonal", "neighbours_ang": "3 Si at 1.882, 1 Si at 1.894"}, "neighbours_ang": "3 Si at 2.139, 1 Si at 2.157", "move_off_the_site_ang": 0.0, "bader_charge_e": -2.0, "gap_on_a_mesh_that_misses_the_band_edges_eV": 2.56}}], "clean_fault_r2SCAN": {"energy_mJ_per_m2": 15.1, "expansion_along_the_normal_ang": 0.001, "volume_for_each_site_ang3": 10.32}, "perfect_crystal_r2SCAN": {"space_group": "P6_3mc (186)", "unstrained_cell_to_which_the_indices_refer": {"a_ang": 3.076, "b_ang": 3.076, "c_ang": 10.071, "alpha": 90.0, "beta": 90.0, "gamma": 120.0}, "bulk_modulus_at_fixed_shape_and_sites_GPa": 228, "unstrained_gap_on_its_own_denser_mesh_eV": 2.61}, "structures_r2SCAN": {"about": "The atoms are those nearest the guest, in Å from it, with z along the fault's normal.", "cell_ang": [[9.228, -5.328, 0.0], [0.0, 10.655, 0.0], [-1.538, -0.888, 30.214]], "at_a_height_of_0.94_ang": ["P 0.000 0.000 0.000", "Si -1.742 1.006 0.736", "Si 0.000 -2.012 0.736", "Si 1.742 1.006 0.736", "Si 0.000 0.000 -2.145", "C -1.562 2.706 0.016", "C -1.566 -0.904 -2.549", "C 0.000 1.808 -2.549", "C 1.563 2.706 0.016", "C 1.566 -0.904 -2.549", "C 3.125 0.000 0.016", "C -1.562 -2.706 0.016", "C 1.563 -2.706 0.016", "C -3.125 0.000 0.016", "C -1.564 0.903 2.586", "C 0.000 -1.807 2.586", "C 1.565 0.904 2.586", "Si 0.000 0.000 3.177"], "at_the_reference": ["P 0.000 0.000 0.000", "Si -1.740 -1.004 0.746", "Si 0.000 2.009 0.746", "Si 1.740 -1.004 0.746", "Si -0.001 0.000 -2.151", "C 1.567 0.905 -2.534", "C -0.001 -1.810 -2.534", "C -1.569 0.905 -2.534", "C 1.562 2.706 0.027", "C 3.125 0.000 0.027", "C -1.563 -2.706 0.027", "C 1.563 -2.706 0.027", "C -3.125 0.000 0.027", "C -1.562 2.707 0.028", "C -1.563 -0.903 2.597", "C 0.001 1.807 2.597", "C 1.565 -0.902 2.597", "Si 0.001 0.000 3.183"]}, "run_times": ["r²SCAN relaxation of the perfect crystal, in VASP (8 atoms): 614 s on 16 vCPUs (AMD EPYC).", "r²SCAN relaxation of a fault, with single points of it and of the perfect crystal, in VASP, 2 runs (24 to 40 atoms): 473 to 1,213 s each on 32 vCPUs (AMD EPYC).", "a search of a guest's sites and forms on the learned potential PET-MAD (288 atoms): 244 s on 16 vCPUs (AMD EPYC).", "r²SCAN runs of the wide cell without a guest, in VASP, 2 runs (288 atoms): 960 to 6,084 s each on 32 vCPUs (AMD EPYC).", "r²SCAN relaxation and single point of a guest at one site, in VASP, 6 runs (288 atoms): 2,991 to 5,577 s each on 32 vCPUs (AMD EPYC, Intel Xeon).", "HSE06 single points on r²SCAN's structures, in VASP, 3 runs (288 atoms): 2,759 to 3,169 s each on 32 vCPUs (AMD EPYC).", "PBEsol search for the perfect crystal's volume, in VASP (8 atoms): 41 s on 16 vCPUs (AMD EPYC).", "PBEsol single points on r²SCAN's structures, in VASP, 3 runs (288 atoms): 462 to 583 s each on 32 vCPUs (AMD EPYC)."]}